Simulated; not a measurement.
{"material": "Fm-3m Co₂FeGa(111) on Fm-3m CeO₂(111)", "family": "metals on semiconductors and insulators", "design": {"substrate": "CeO2", "film": "Co2FeGa", "fit": 1}, "method": "Our DFT code. r²SCAN+rVV10 with PAW at 480 eV and a dipole correction, on two stoichiometric slabs that meet at one interface, in vacuum. A metal's slab is about 12 Å thick, and another's about 18 to 22 Å, or less in the densest crystals. The learned potential PET-MAD, with D3, thins the strained film, relaxes each slab's far face, and searches the placings of a few stored endings. It moves a magnetic metal, and some other magnets, only as a whole, and those thin as a usual metal does. For up to three pairs of endings, DFT then relaxes up to 6 Å on each side of the interface, with the rest of the film rigid, and the same atoms of each slab alone. The values are those of the pair with the highest work of separation less the cost of its two cuts, which is the potential's less what the bare slabs gain in DFT. Band edges are the unstrained bulk crystals' in HSE06, plus spin–orbit shifts from r²SCAN in VASP where an element is as heavy as Cu (in a magnet, only with Se, Br, Te or I). They are lined up by the atoms' potentials in each slab's middle, and followed to the interface along any field there. Where a metal's carriers enter r²SCAN's own bands, they are read just behind the relaxed atoms. The crystals were relaxed once beforehand in VASP's r²SCAN+rVV10, and PET-MAD ranked their faces.", "check_against_measurements": {"summary": "The barriers were compared with published measurements on 249 pairs, whatever face was measured and with a pair's two barriers related by its measured gap, and were 0.45 eV off for electrons and 0.53 for holes (root mean square), with the largest misses on wide gaps. Their differences between two substrates under one metal beat predicting none, though for electrons only narrowly without the gaps of over 5 eV, but those between two metals on one substrate didn't: they were 0.44 eV off against 0.38, though 70% of those measured at 0.2 eV or more had the right sign. The works were compared with those of 62 pairs, mostly from liquid drops on ceramics or glass and then raised by 28% (the median by which the solid metals' calculated surface energies exceed their liquids' measured surface tensions), and were 0.76 J/m² too high on average, most of all on nitrides, SiC and diamond, and their differences were worse than predicting none (1.04 against 0.54 J/m²). The dipole is unchecked. Where two metals' barriers were calculated to differ by 0.65 eV or more, the measured difference was typically a third of that, so a ranking of metals is the calculation's, and may not hold in real contacts. The 25 electron barriers that were calculated at 0.6 eV or less, with 1.5 eV or more for holes, were 0.5 eV too low on average. About a fifth of the library was added after this comparison: most of its magnets, ordered alloys and semimetals, every crystal of over 24 atoms, and those with Pr, Nd or a noble gas. Eleven electron barriers with those metals, seven of them Cr's, were then 0.77 eV off, or 0.43 without Cr on BN, which was 2.2 eV too low. Three more were stopped unfinished.", "properties": {"electron barrier": {"bar": "missed, with an error in a change of substrate of 0.63 eV, against a bar of 0.40 and 1.31 for predicting no change", "least_change_taken_as_resolved": "0.65 eV"}, "hole barrier": {"bar": "missed, with an error in a change of substrate of 0.80 eV, against a bar of 0.40 and 1.71 for predicting no change", "least_change_taken_as_resolved": "0.8 eV"}}, "failed": {"a barrier's change between two metals on one substrate": "an error of 0.44 eV, against a bar of 0.40 and 0.38 for predicting no change", "work of separation": "an error in a change of 1.04 J/m², against a bar of 0.45 and 0.54 for predicting no change"}}, "known_limit": "Against measurements of liquid metals on crystals with a gap, this method's works of separation did worse than predicting no change. They are those of ideal, clean faces, and can be many times the measured ones, above all on diamond, SiC and nitrides.", "no_result": "The electrons did not reach self-consistency.", "run_times": ["structure search with the learned potential PET-MAD and D3 (34 atoms): 73 s on 16 vCPUs (AMD EPYC).", "r²SCAN+rVV10 potentials and edges of a bulk crystal in our DFT code (3 atoms): 14 s on 16 vCPUs (AMD EPYC).", "HSE06 band edges of a bulk crystal in our DFT code (3 atoms): 74 s on 16 vCPUs (AMD EPYC).", "r²SCAN+rVV10 relaxation of a slab in our DFT code, 6 runs (18 to 34 atoms): 63 to 9,801 s each on 16 vCPUs (AMD EPYC, Intel Xeon).", "r²SCAN+rVV10 relaxation of a slab in our DFT code, 2 runs (16 atoms): 87 to 93 s each on 16 vCPUs (AMD EPYC).", "r²SCAN+rVV10 single point of a slab in our DFT code (18 atoms): 70 s on 16 vCPUs (AMD EPYC).", "r²SCAN+rVV10 single point of a slab in our DFT code, 2 runs (16 atoms): 44 to 50 s each on 16 vCPUs (AMD EPYC)."]}